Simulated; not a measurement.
{"property": "energy of a planar fault in a random alloy", "host": "Ir", "host_structure": "fcc", "alloy": "Ir(1−x)Rh(x) at x = 0.75", "fault": "midpoint of the slip by 1/6[1 1 -2] on (1 1 1)", "series": ["The midpoint of the slip by 1/6[1 1 -2] on (1 1 1) in fcc Ir(1−x)Rh(x)"], "definition": "The energy is the excess over the same cell before it slips, for each unit of area. The midpoint lies at or near the top of the slip's barrier. It's the mean over six planes, each slipped in turn, with no atoms changing places, and so with no segregation. The alloy is taken as random, in the host's structure, and needn't be stable so.", "method": "r²SCAN, with plane waves and PAW, in a leaning periodic cell of 72 atoms with no vacuum, and one fault in its 13 Å. The cell is a special quasirandom one of our own making, with as many guests in each plane, annealed so that their pairs, and the changes in those on slipping, are near a random alloy's. Its volume and atoms were relaxed. After each slip the atoms and the cell's height relaxed again, with each atomic plane's centre held sideways. The plane waves faded out smoothly about a cutoff of 570 eV, with Gaussian smearing of 0.2 eV, and energies are taken to zero width. It was relaxed on 3×3×2 k-points, and its energy is on 6×6×4. The DFT code's search for lower electronic states ran on each final structure, on the coarser mesh, and included magnetic ones. PBEsol and RPBE repeated every slip as single points on r²SCAN's structures, at 360 and 360 eV. The structures were scaled by 0.996 for PBEsol and 1.011 for RPBE, which brings the pure host to that functional's own volume. There is no spin–orbit coupling, and no vibration or temperature. r²SCAN took 3 such cells, from different seeds, and the energy is their mean. The other methods took the first alone, and add r²SCAN's change from that to the mean. The details below are the first's.", "known_errors": "The energy of slip hasn't been checked against measurements. Denser k-meshes moved three metallic alloys' energies by about 2 mJ/m² or less, which is up to a third of a small one. Six pure metals in this short cell were within 3 mJ/m² of their own records, which is 16% for Ag. Dilute cells from different seeds can be alike, and then understate the error. ", "fault_energy_mJ_per_m2": {"r2SCAN": 544, "PBEsol": 574, "RPBE": 484}, "agreement": "The methods agree on the sign. They span 90, or 17% of their mean size.", "by_cell_r2SCAN_mJ_per_m2": [544, 544, 543], "by_slip_mJ_per_m2": {"r2SCAN": [544, 544, 545, 545, 546, 543], "PBEsol": [574, 573, 575, 575, 575, 572], "RPBE": [485, 484, 486, 485, 486, 483]}, "standard_deviation_of_single_slips_r2SCAN_mJ_per_m2": 1.2, "at_the_fault_r2SCAN": {"on_the_coarser_mesh_mJ_per_m2": 515, "expansion_along_the_normal_ang": 0.06, "bonds_across_a_plane": {"Ir–Ir": {"count": 1.5, "mean_ang": 2.661}, "Ir–Rh": {"count": 9.0, "mean_ang": 2.659}, "Rh–Rh": {"count": 13.5, "mean_ang": 2.658}}}, "before_the_slip_r2SCAN": {"a_ang": 3.813, "a_over_the_host's": 0.9916, "bonds_in_the_cell": {"Ir–Ir": {"count": 26.0, "mean_ang": 2.693}, "Ir–Rh": {"count": 164.0, "mean_ang": 2.694}, "Rh–Rh": {"count": 242.0, "mean_ang": 2.698}}, "mean_bader_charges_e": {"Ir": -0.11, "Rh": 0.04}, "cell_ang": [[8.089, -4.67, 0.0], [0.0, 9.34, 0.0], [0.0, 0.0, 13.209]], "atoms_ang": ["Ir 1.359 0.782 1.100", "Ir 2.692 3.118 1.105", "Rh 4.039 0.777 1.098", "Rh 5.390 3.117 1.102", "Rh 6.734 0.772 1.096", "Rh -0.003 7.782 1.101", "Ir 1.355 5.437 1.098", "Rh 2.689 -1.555 1.099", "Rh 4.047 5.449 1.100", "Rh 5.395 -1.560 1.101", "Rh 6.741 -3.888 1.105", "Rh 0.008 3.110 1.103", "Rh 2.686 1.560 3.292", "Rh 4.043 3.887 3.302", "Rh 5.396 1.560 3.306", "Ir 6.734 3.892 3.305", "Rh 0.011 6.232 3.297", "Ir 1.345 -0.771 3.307", "Rh 2.692 6.232 3.302", "Rh 4.052 -0.774 3.310", "Rh 5.394 -3.124 3.295", "Rh 6.741 -0.779 3.311", "Rh -0.001 1.548 3.299", "Ir 1.348 3.894 3.304", "Rh -0.002 -0.010 5.499", "Rh 1.350 2.347 5.508", "Rh 2.693 -0.003 5.500", "Rh 4.049 2.325 5.508", "Ir 5.391 -0.001 5.501", "Rh 6.739 2.324 5.500", "Ir 0.004 4.674 5.503", "Ir 1.352 7.005 5.504", "Rh 2.697 4.674 5.495", "Rh 4.044 -2.328 5.510", "Rh 5.400 4.662 5.503", "Rh 6.732 -2.328 5.512", "Rh 1.350 0.785 7.705", "Rh 2.696 3.115 7.709", "Rh 4.047 0.774 7.701", "Rh 5.392 3.125 7.708", "Rh 6.732 0.768 7.705", "Rh -0.002 7.787 7.707", "Rh 1.344 5.443 7.705", "Rh 2.698 -1.557 7.699", "Rh 4.055 5.455 7.704", "Ir 5.394 -1.560 7.701", "Ir 6.740 -3.885 7.711", "Ir 0.004 3.106 7.706", "Rh 2.698 1.555 9.916", "Rh 4.037 3.890 9.904", "Rh 5.401 1.570 9.909", "Ir 6.733 3.894 9.901", "Ir 0.004 6.235 9.919", "Rh 1.354 -0.781 9.910", "Rh 2.686 6.220 9.909", "Rh 4.052 -0.777 9.902", "Rh 5.390 -3.118 9.907", "Rh 6.741 -0.777 9.898", "Rh -0.004 1.556 9.901", "Ir 1.343 3.887 9.898", "Rh 0.002 -0.002 12.114", "Rh 1.355 2.333 12.104", "Ir 2.691 -0.008 12.111", "Rh 4.049 2.328 12.111", "Rh 5.383 0.003 12.113", "Ir 6.739 2.336 12.100", "Rh 0.000 4.678 12.105", "Ir 1.350 7.003 12.106", "Rh 2.695 4.667 12.115", "Rh 4.043 -2.328 12.106", "Rh 5.401 4.668 12.104", "Rh 6.729 -2.329 12.108"]}, "run_times": ["r²SCAN relaxation of the perfect crystal, in the DFT code (1 atoms): 14 s on 8 vCPUs (AMD EPYC).", "r²SCAN relaxation and single point of the perfect alloy, in the DFT code, 3 runs (72 atoms): 1,199 to 1,493 s each on 16 vCPUs (AMD EPYC).", "r²SCAN relaxation and single point of the alloy, slipped on one plane, in the DFT code, 18 runs (72 atoms): 806 to 1,495 s each on 16 vCPUs (AMD EPYC).", "PBEsol search for the perfect crystal's volume, in the DFT code (1 atoms): 5 s on 8 vCPUs (AMD EPYC).", "PBEsol single points on r²SCAN's structures, in the DFT code, 7 runs (72 atoms): 196 to 309 s each on 16 vCPUs (AMD EPYC).", "RPBE search for the perfect crystal's volume, in the DFT code (1 atoms): 4 s on 8 vCPUs (AMD EPYC).", "RPBE single points on r²SCAN's structures, in the DFT code, 7 runs (72 atoms): 231 to 311 s each on 16 vCPUs (AMD EPYC)."]}